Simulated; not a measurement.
{"material": "I-42m Cu₂ZnGeS₄(001) on Pnma MoO₃(100)", "family": "junctions of semiconductors and insulators", "design": {"substrate": "MoO3", "film": "Cu2ZnGeS4", "fit": 1}, "method": "One abrupt interface between two stoichiometric slabs in vacuum, at 0 K, with the film strained to the substrate. Indices are on the axes of each space group's standard setting. Each crystal was relaxed beforehand in r²SCAN+rVV10 in VASP. The learned potential PET-MAD ranked its faces and endings, and with D3 chose the arrangement, and but for magnetic metals and some other magnets set the film's thinning and inner displacements and each slab's far face, which DFT holds as they are. r²SCAN+rVV10 in our DFT code (PAW, 480 eV, dipole correction) relaxed up to 6 Å on each side of the interface, and the same atoms of each slab alone, for up to three pairs of endings. The values are those of the pair with the highest work of separation less the cost of its two cuts, which is the potential's less what the bare slabs gain in DFT. Band edges are those of the unstrained bulk crystals in HSE06, plus any spin–orbit shift from r²SCAN in VASP, lined up by the atoms' potentials in each slab's middle, and followed to the interface along any field there.", "check_against_measurements": {"summary": "The valence offsets were compared with published measurements on 103 pairs, whatever face was measured, and the conduction offsets on 40, many of them derived from measured gaps. They were 0.91 and 0.93 eV off (root mean square). Half of the valence offsets were within 0.38 eV, but 19 missed by over 1 eV, and the worst by 3.9 eV. Sorted afterwards, those with a face that is said to be made neutral by a partly filled plane, or with a warning of a field, did no better than predicting no change, and those with a gap of over 6 eV were about 1.2 eV off. The work and the dipole are unchecked. About a fifth of the library was added after this comparison: most of its magnets, ordered alloys and semimetals, every crystal of over 24 atoms, and those with Pr, Nd or a noble gas.", "properties": {"valence offset": {"bar": "missed, with a mean error in a change of 0.92 eV, against a bar of 0.35 and 1.76 for predicting no change", "least_change_taken_as_resolved": "0.95 eV"}, "conduction offset": {"bar": "missed, with a mean error in a change of 0.70 eV, against a bar of 0.35 and 1.42 for predicting no change", "least_change_taken_as_resolved": "0.95 eV"}}}, "warnings": ["Nothing tests how far the two crystals would react in time, or whether this interface could be grown. Other faces, endings or oxygen contents can give very different values."], "caution": "Some of these results are doubtful; see the notes after them.", "substrate": {"formula": "MoO3", "space_group": "Pnma", "lattice_lengths_A": [13.616, 3.687, 3.901], "face": "(100)", "cells_in_the_ending": 1, "outer_planes_before_relaxing": "O, MoO at 1.8 Å, O at 2.2 Å", "on_the_relaxed_bare_face": "each element's outermost atom lies at a depth of 0.0 Å for O and 1.7 Å for Mo", "hse06_gap_eV": 3.2, "r2scan_rvv10_gap_without_spin_orbit_coupling_eV": 2.25, "spin_orbit_coupling_included": true, "bare_ionisation_energy_eV": 9.57, "bare_electron_affinity_eV": 6.37}, "film": {"formula": "Cu2ZnGeS4", "space_group": "I-42m", "lattice_lengths_A": [5.262, 5.262, 10.58], "face": "(001)", "cells_in_the_ending": 1, "outer_planes_before_relaxing": "Cu, S₂ at 1.3 Å, ZnGe at 2.6 Å (the cut goes through a plane of Cu₂, and leaves it partly filled, with Cu)", "on_the_relaxed_bare_face": "each element's outermost atom lies at a depth of 0.0 Å for Cu, 0.3 Å for S, 1.5 Å for Zn and 1.6 Å for Ge", "note": "The lattice lengths are the unstrained crystal's, and the bare levels the strained film's.", "hse06_gap_eV": 1.66, "r2scan_rvv10_gap_without_spin_orbit_coupling_eV": 0.8, "spin_orbit_coupling_included": true, "bare_ionisation_energy_eV": 5.43, "bare_electron_affinity_eV": 3.76}, "fit": "1 cell of Cu₂ZnGeS₄(001) on 2 of MoO₃(100), with [100] along [011], in 28.8 Å² and 88 atoms; the film is strained by +4.9% and −0.9% in the plane and −2.5% along its normal", "values": {"valence_offset_eV": 2.47, "conduction_offset_eV": 0.93, "work_of_separation_J_per_m2": 0.59, "shortest_distance_across_A": 1.97, "interface_dipole_eV": -1.67, "alignment": "staggered (type II), with the lower conduction edge in MoO₃ and the higher valence edge in Cu₂ZnGeS₄"}, "standard_errors": {"valence_offset_eV": 0.2, "conduction_offset_eV": 0.2, "interface_dipole_eV": 0.2}, "definitions": {"valence_offset_eV": "The film's valence edge less the substrate's.", "conduction_offset_eV": "The film's conduction edge less the substrate's.", "work_of_separation_J_per_m2": "The energy to part the interface into two relaxed slabs, with the film still strained.", "shortest_distance_across_A": "The shortest distance between an atom of the substrate and one of the film.", "interface_dipole_eV": "How far joining raises the film's levels against the substrate's, from where a common vacuum level puts them.", "standard_errors": "Rough allowances for tied endings, a field in a slab, charge in r²SCAN's bands or a semimetal's gap on the k-mesh. They aren't statistical, and leave out the method's own error."}, "search": ["the learned potential PET-MAD, with D3's dispersion, relaxed 32 placings, and has a work of separation of 0.64 J/m² for this one", "MoO₃ ends, before relaxing and in one cell of its face, in O, MoO at 1.8 Å, O at 2.2 Å", "Cu₂ZnGeS₄ ends, before relaxing and in one cell of its face, in Cu, S₂ at 1.3 Å, ZnGe at 2.6 Å (the cut goes through a plane of Cu₂, and leaves it partly filled, with Cu)"], "other_endings": [], "bonding": "shortest distance across 1.97 Å (Cu–O, the film's atom first); contacts within 1.17 times their covalent radii and 0.7 Å of both atoms' shortest: Cu–O 7.0 per nm² at 1.97–2.13 Å", "structure": {"cell_A": [[3.687, 3.901, 0.0], [-3.687, 3.901, 0.0], [0.0, 0.0, 60.48]], "symbols": "O Mo O O O O Mo O O Mo O O O O Mo O O Mo O O O O Mo O O Mo O O O O Mo O O Mo O O O O Mo O O Mo O O O O Mo O Cu S S Zn Ge S S Cu Cu S S Zn Ge S S Cu Cu S S Zn Ge S S Cu Cu S S Zn Ge S S Cu Cu S S Zn Ge S S Cu", "substrate_atoms": 48, "positions_from_the_learned_potential_A": [[-2.77, 4.01, 7.58], [-2.77, 4.18, 9.24], [0.92, 2.02, 9.45], [-0.93, 3.89, 9.78], [0.92, 3.9, 11.61], [-0.93, 5.78, 11.91], [2.76, 3.61, 12.14], [2.77, 3.77, 13.81], [0.92, 1.82, 14.4], [0.92, 1.65, 16.07], [0.92, 3.82, 16.29], [-0.92, 5.85, 16.6], [0.92, 1.95, 18.42], [-0.92, 3.98, 18.73], [-0.92, 6.15, 18.95], [-0.92, 5.99, 20.61], [-2.77, 4.04, 21.21], [-2.76, 4.2, 22.86], [0.96, 2.03, 23.11], [-0.94, 3.85, 23.47], [0.93, 3.9, 25.23], [-0.92, 5.78, 25.48], [2.75, 3.59, 25.78], [2.63, 3.59, 27.48], [0.92, 4.01, 7.58], [0.92, 4.18, 9.24], [0.92, 5.92, 9.45], [2.76, 3.89, 9.78], [-2.77, 3.9, 11.61], [-0.93, 1.88, 11.91], [-0.92, 3.61, 12.14], [-0.92, 3.77, 13.81], [0.92, 5.72, 14.4], [0.92, 5.55, 16.07], [-2.77, 3.82, 16.29], [-0.92, 1.95, 16.6], [0.92, 5.85, 18.42], [2.77, 3.98, 18.73], [-0.92, 2.25, 18.95], [-0.92, 2.08, 20.61], [0.92, 4.04, 21.21], [0.92, 4.18, 22.87], [0.88, 5.91, 23.13], [2.78, 3.95, 23.45], [-2.77, 3.9, 25.4], [-0.92, 1.88, 25.77], [-0.91, 3.62, 25.78], [-0.79, 4.01, 27.45], [-0.96, 5.74, 52.9], [2.81, 3.95, 52.7], [-1.02, 3.64, 52.7], [0.9, 3.79, 51.34], [-2.79, 3.79, 51.32], [0.92, 1.77, 50.02], [0.9, 5.82, 50.02], [-0.94, 1.83, 48.7], [-0.94, 5.73, 48.68], [-0.89, 3.78, 47.5], [2.69, 3.78, 47.5], [-2.79, 3.78, 46.14], [0.9, 3.78, 46.14], [0.9, 5.66, 44.86], [0.91, 1.91, 44.86], [-0.94, 5.73, 43.53], [-0.94, 1.83, 43.53], [2.8, 3.78, 42.34], [-1.0, 3.78, 42.34], [0.9, 3.78, 40.98], [-2.79, 3.78, 40.98], [0.9, 1.76, 39.7], [0.91, 5.81, 39.7], [-0.94, 1.83, 38.37], [-0.94, 5.73, 38.37], [-0.89, 3.78, 37.18], [2.69, 3.78, 37.18], [-2.79, 3.78, 35.82], [0.9, 3.78, 35.82], [0.9, 5.66, 34.54], [0.91, 1.91, 34.54], [-0.94, 5.73, 33.2], [-0.94, 1.83, 33.18], [2.8, 3.76, 32.03], [-1.0, 3.8, 32.03], [0.9, 3.77, 30.61], [-2.79, 3.78, 30.64], [0.69, 1.73, 29.39], [1.11, 5.83, 29.39], [-0.94, 5.69, 28.72]], "relaxed_positions_A": [[-2.77, 4.01, 7.58], [-2.77, 4.18, 9.24], [0.92, 2.02, 9.45], [-0.93, 3.89, 9.78], [0.92, 3.9, 11.61], [-0.93, 5.78, 11.91], [2.76, 3.61, 12.14], [2.77, 3.77, 13.81], [0.92, 1.82, 14.4], [0.92, 1.65, 16.07], [0.92, 3.82, 16.29], [-0.92, 5.85, 16.6], [0.92, 1.95, 18.42], [-0.92, 3.98, 18.73], [-0.92, 6.15, 18.95], [-0.92, 5.99, 20.61], [-2.77, 4.04, 21.21], [-2.77, 4.19, 22.87], [0.98, 2.03, 23.09], [-0.93, 3.85, 23.45], [0.92, 3.89, 25.2], [-0.92, 5.79, 25.38], [2.75, 3.6, 25.73], [2.7, 3.5, 27.43], [0.92, 4.01, 7.58], [0.92, 4.18, 9.24], [0.92, 5.92, 9.45], [2.76, 3.89, 9.78], [-2.77, 3.9, 11.61], [-0.93, 1.88, 11.91], [-0.92, 3.61, 12.14], [-0.92, 3.77, 13.81], [0.92, 5.72, 14.4], [0.92, 5.55, 16.07], [-2.77, 3.82, 16.29], [-0.92, 1.95, 16.6], [0.92, 5.85, 18.42], [2.77, 3.98, 18.73], [-0.92, 2.25, 18.95], [-0.92, 2.08, 20.61], [0.92, 4.04, 21.21], [0.92, 4.19, 22.87], [0.86, 5.93, 23.09], [2.76, 4.0, 23.42], [-2.78, 3.9, 25.24], [-0.93, 1.89, 25.78], [-0.92, 3.65, 25.72], [-0.87, 4.09, 27.37], [-0.95, 5.77, 53.0], [2.82, 3.97, 52.8], [-1.01, 3.66, 52.8], [0.91, 3.81, 51.44], [-2.78, 3.81, 51.42], [0.92, 1.79, 50.12], [0.9, 5.84, 50.12], [-0.93, 1.85, 48.8], [-0.93, 5.76, 48.78], [-0.88, 3.8, 47.6], [2.7, 3.81, 47.6], [-2.78, 3.81, 46.24], [0.91, 3.81, 46.24], [0.91, 5.68, 44.96], [0.91, 1.93, 44.96], [-0.93, 5.76, 43.63], [-0.93, 1.85, 43.63], [2.81, 3.8, 42.44], [-0.99, 3.81, 42.44], [0.91, 3.81, 41.08], [-2.78, 3.81, 41.08], [0.91, 1.78, 39.8], [0.91, 5.83, 39.8], [-0.93, 1.86, 38.47], [-0.93, 5.76, 38.47], [-0.88, 3.8, 37.28], [2.7, 3.81, 37.28], [-2.78, 3.81, 35.92], [0.91, 3.81, 35.92], [0.91, 5.68, 34.64], [0.91, 1.93, 34.64], [-0.93, 5.76, 33.31], [-0.93, 1.86, 33.29], [2.81, 3.8, 32.13], [-0.98, 3.82, 32.13], [0.91, 3.81, 30.72], [-2.78, 3.81, 30.74], [0.76, 1.77, 29.5], [1.09, 5.86, 29.49], [-0.91, 5.64, 28.61]], "largest_force_eV_per_A": 0.035}, "notes_on_the_results": {"known_limit": "Our DFT code often warns that a k-mesh, which is shifted off Γ, lacks the crystal's symmetry. For 107 bulk crystals with that warning, the HSE06 gaps were within 0.1 eV of VASP's. Its effect on the slabs is untested. ", "warnings": ["The slab of Cu₂ZnGeS₄ carries a field, by which its levels are put 0.16 eV higher at the interface than in its middle. The values are less sure for that.", "Cu₂ZnGeS₄'s bare levels, and so the dipole, are those of its partly filled plane, and may be far from a real surface's. So may the line-up, where the crystals hardly bond.", "In r²SCAN's narrower gaps the two crystals' bands overlap, so charge that passes between them may make the offsets too small."]}, "run_times": ["structure search with the learned potential PET-MAD and D3 (88 atoms): 166 s on 16 vCPUs (AMD EPYC).", "r²SCAN+rVV10 potentials and edges of a bulk crystal in our DFT code, 2 runs (8 to 16 atoms): 6 to 7 s each on 16 vCPUs (AMD EPYC).", "HSE06 band edges of a bulk crystal in our DFT code, 2 runs (8 to 16 atoms): 13 to 18 s each on 16 vCPUs (AMD EPYC, Intel Xeon).", "r²SCAN+rVV10 relaxation of a slab in our DFT code, 3 runs (40 to 88 atoms): 40 to 436 s each on 16 vCPUs (AMD EPYC, Intel Xeon).", "r²SCAN+rVV10 single point of a slab in our DFT code, 3 runs (40 to 88 atoms): 17 to 128 s each on 16 vCPUs (AMD EPYC, Intel Xeon)."]}